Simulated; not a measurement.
{"series": "Ordered monolayers: R = 1H,1H,2H,2H-perfluorohexyl; bare monoclinic HfO₂(001); 1.90 molecules per nm²", "what_changes": "the head", "about": "These values are gathered from the members' own records, and the series may have further members that aren't given here. A pair of members is compared in the methods that have both. The methods disagree on it if two put it in opposite orders, each by more than any stated margin, and it's otherwise too close to tell if one is within that margin. Signs are counted likewise. A percentage is null where the mean size is within the margin. Agreement between methods doesn't show that they're right.", "quantities": [{"quantity": "the energy of the equation, per molecule, in eV", "methods_and_checks": ["Plane-wave PAW DFT in VASP 6.6.1, at 0 K with no vibrations. rev-vdW-DF2 relaxed the structures, and r²SCAN+rVV10, optB88-vdW and BEEF-vdW are single points on those. These calculations missed our marks against measured monolayers, as their changes of work function are off by 69 to 87%, mostly too negative, and their energies are unchecked. A second, harder search of 55 random layers found a packing over 0.1 eV lower for 3 of them, by up to 0.3 eV (16%). It moved their changes of work function, which depend strongly on the packing, by about 0.14 eV (12%) on average, and by up to 1.6 eV."], "members": [{"member": "R–COOH → RCOO* + H*", "note": "One of the face's O has moved by 1.9 Å under the layer, and the values include that change of the face.", "rev-vdW-DF2": -3.16, "r²SCAN+rVV10": -3.54, "optB88-vdW": -3.57, "BEEF-vdW": -2.8}, {"member": "R–PO(OH)₂ → RPO₃H* + H*", "note": "Protons moved as it relaxed. In each cell the molecules have given 2 to the face, where by the equation they give 1. The values are of the relaxed structure. One of the face's O has moved by 3.0 Å under the layer, and the values include that change of the face.", "rev-vdW-DF2": -4.58, "r²SCAN+rVV10": -5.2, "optB88-vdW": -5.01, "BEEF-vdW": -3.8}, {"member": "R–SH → RS* + H*", "note": "One of the face's O has moved by 2.5 Å under the layer, and the values include that change of the face.", "rev-vdW-DF2": -2.09, "r²SCAN+rVV10": -2.49, "optB88-vdW": -2.43, "BEEF-vdW": -1.68}], "agreement": {"margin": 0.1, "all methods": {"on_each_member's_sign": {"agree": 3, "disagree": 0}, "on_each_pair's_order": {"agree": 3, "disagree": 0}}, "r²SCAN+rVV10 against rev-vdW-DF2": {"on_each_member's_sign": {"agree": 3, "disagree": 0}, "on_each_pair's_order": {"agree": 3, "disagree": 0}, "mean_difference": -0.467, "mean_absolute_difference_as_percent_of_the_mean_size": 14.2, "mean_absolute_difference_in_changes_between_members_as_percent_of_their_mean_size": 9.6}, "optB88-vdW against rev-vdW-DF2": {"on_each_member's_sign": {"agree": 3, "disagree": 0}, "on_each_pair's_order": {"agree": 3, "disagree": 0}, "mean_difference": -0.393, "mean_absolute_difference_as_percent_of_the_mean_size": 12.0, "mean_absolute_difference_in_changes_between_members_as_percent_of_their_mean_size": 3.6}, "BEEF-vdW against rev-vdW-DF2": {"on_each_member's_sign": {"agree": 3, "disagree": 0}, "on_each_pair's_order": {"agree": 3, "disagree": 0}, "mean_difference": 0.517, "mean_absolute_difference_as_percent_of_the_mean_size": 15.8, "mean_absolute_difference_in_changes_between_members_as_percent_of_their_mean_size": 16.9}}}, {"quantity": "the change of work function, in eV", "methods_and_checks": ["Plane-wave PAW DFT in VASP 6.6.1, at 0 K with no vibrations. rev-vdW-DF2 relaxed the structures, and r²SCAN+rVV10, optB88-vdW and BEEF-vdW are single points on those. These calculations missed our marks against measured monolayers, as their changes of work function are off by 69 to 87%, mostly too negative, and their energies are unchecked. A second, harder search of 55 random layers found a packing over 0.1 eV lower for 3 of them, by up to 0.3 eV (16%). It moved their changes of work function, which depend strongly on the packing, by about 0.14 eV (12%) on average, and by up to 1.6 eV."], "members": [{"member": "R–COOH → RCOO* + H*", "note": "One of the face's O has moved by 1.9 Å under the layer, and the values include that change of the face.", "rev-vdW-DF2": -0.57, "r²SCAN+rVV10": -0.57, "optB88-vdW": -0.57, "BEEF-vdW": -0.53}, {"member": "R–PO(OH)₂ → RPO₃H* + H*", "note": "Protons moved as it relaxed. In each cell the molecules have given 2 to the face, where by the equation they give 1. The values are of the relaxed structure. One of the face's O has moved by 3.0 Å under the layer, and the values include that change of the face.", "rev-vdW-DF2": -1.36, "r²SCAN+rVV10": -1.36, "optB88-vdW": -1.36, "BEEF-vdW": -1.31}, {"member": "R–SH → RS* + H*", "note": "One of the face's O has moved by 2.5 Å under the layer, and the values include that change of the face.", "rev-vdW-DF2": -0.47, "r²SCAN+rVV10": -0.47, "optB88-vdW": -0.46, "BEEF-vdW": -0.43}], "agreement": {"margin": 0.3, "all methods": {"on_each_member's_sign": {"agree": 3, "disagree": 0}, "on_each_pair's_order": {"agree": 2, "disagree": 0, "too_close_to_tell": 1}}, "r²SCAN+rVV10 against rev-vdW-DF2": {"on_each_member's_sign": {"agree": 3, "disagree": 0}, "on_each_pair's_order": {"agree": 2, "disagree": 0, "too_close_to_tell": 1}, "mean_difference": 0.0, "mean_absolute_difference_as_percent_of_the_mean_size": 0.0, "mean_absolute_difference_in_changes_between_members_as_percent_of_their_mean_size": 0.0}, "optB88-vdW against rev-vdW-DF2": {"on_each_member's_sign": {"agree": 3, "disagree": 0}, "on_each_pair's_order": {"agree": 2, "disagree": 0, "too_close_to_tell": 1}, "mean_difference": 0.00333, "mean_absolute_difference_as_percent_of_the_mean_size": 0.4, "mean_absolute_difference_in_changes_between_members_as_percent_of_their_mean_size": 1.1}, "BEEF-vdW against rev-vdW-DF2": {"on_each_member's_sign": {"agree": 3, "disagree": 0}, "on_each_pair's_order": {"agree": 2, "disagree": 0, "too_close_to_tell": 1}, "mean_difference": 0.0433, "mean_absolute_difference_as_percent_of_the_mean_size": 5.4, "mean_absolute_difference_in_changes_between_members_as_percent_of_their_mean_size": 1.1}}}]}